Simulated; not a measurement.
{"material": "I4/mcm Ta₂B(101) on I4₁/amd ScVO₄(101)", "family": "metals on semiconductors and insulators", "design": {"substrate": "ScVO4", "film": "Ta2B", "fit": 1}, "method": "One abrupt interface between two stoichiometric slabs in vacuum, at 0 K, with the film strained to the substrate. Indices are on the axes of each space group's standard setting. Each crystal was relaxed beforehand in r²SCAN+rVV10 in VASP. The learned potential PET-MAD ranked its faces and endings, and with D3 chose the arrangement, and but for magnetic metals and some other magnets set the film's thinning and inner displacements and each slab's far face, which DFT holds as they are. r²SCAN+rVV10 in our DFT code (PAW, 480 eV, dipole correction) relaxed up to 6 Å on each side of the interface, and the same atoms of each slab alone, for up to three pairs of endings. The values are those of the pair with the highest work of separation less the cost of its two cuts, which is the potential's less what the bare slabs gain in DFT. Band edges are those of the unstrained bulk crystals in HSE06, plus any spin–orbit shift from r²SCAN in VASP, lined up by the atoms' potentials in each slab's middle, and followed to the interface along any field there.", "check_against_measurements": {"summary": "The barriers were compared with published measurements on 249 pairs, whatever face was measured and with a pair's two barriers related by its measured gap, and were 0.45 eV off for electrons and 0.53 for holes (root mean square), with the largest misses on wide gaps. Their differences between two substrates under one metal beat predicting none, though for electrons only narrowly without the gaps of over 5 eV, but those between two metals on one substrate didn't: they were 0.44 eV off against 0.38, though 70% of those measured at 0.2 eV or more had the right sign. The works were compared with those of 62 pairs, mostly from liquid drops on ceramics or glass and then raised by 28% (the median by which the solid metals' calculated surface energies exceed their liquids' measured surface tensions), and were 0.76 J/m² too high on average, most of all on nitrides, SiC and diamond, and their differences were worse than predicting none (1.04 against 0.54 J/m²). The dipole is unchecked. Where two metals' barriers were calculated to differ by 0.65 eV or more, the measured difference was typically a third of that, so a ranking of metals is the calculation's, and may not hold in real contacts. The 25 electron barriers that were calculated at 0.6 eV or less, with 1.5 eV or more for holes, were 0.5 eV too low on average. About a fifth of the library was added after this comparison: most of its magnets, ordered alloys and semimetals, every crystal of over 24 atoms, and those with Pr, Nd or a noble gas. Eleven electron barriers with those metals, seven of them Cr's, were then 0.77 eV off, or 0.43 without Cr on BN, which was 2.2 eV too low. Three more were stopped unfinished.", "properties": {"electron barrier": {"bar": "missed, with an error in a change of substrate of 0.63 eV, against a bar of 0.40 and 1.31 for predicting no change", "least_change_taken_as_resolved": "0.65 eV"}, "hole barrier": {"bar": "missed, with an error in a change of substrate of 0.80 eV, against a bar of 0.40 and 1.71 for predicting no change", "least_change_taken_as_resolved": "0.8 eV"}}, "failed": {"a barrier's change between two metals on one substrate": "an error of 0.44 eV, against a bar of 0.40 and 0.38 for predicting no change", "work of separation": "an error in a change of 1.04 J/m², against a bar of 0.45 and 0.54 for predicting no change"}}, "known_limit": "Against measurements of liquid metals on crystals with a gap, this method's works of separation did worse than predicting no change. They are those of ideal, clean faces, and can be many times the measured ones, above all on diamond, SiC and nitrides.", "warnings": ["Nothing tests how far the two crystals would react in time, or whether this interface could be grown. Other faces, endings or oxygen contents can give very different values."], "caution": "Some of these results are doubtful; see the notes after them.", "substrate": {"formula": "ScVO4", "space_group": "I4_1/amd", "lattice_lengths_A": [6.775, 6.775, 6.118], "face": "(101)", "cells_in_the_ending": 1, "outer_planes_before_relaxing": "Sc, O₃ at 0.4 Å, VO at 1.1 Å, VO at 2.3 Å", "on_the_relaxed_bare_face": "each element's outermost atom lies at a depth of 0.0 Å for O, 0.2 Å for Sc and 0.8 Å for V", "hse06_gap_eV": 4.14, "r2scan_rvv10_gap_without_spin_orbit_coupling_eV": 2.99, "spin_orbit_coupling_included": false, "bare_ionisation_energy_eV": 7.4, "bare_electron_affinity_eV": 3.26}, "film": {"formula": "Ta2B", "space_group": "I4/mcm", "lattice_lengths_A": [5.768, 5.768, 4.861], "face": "(101)", "cells_in_the_ending": 1, "outer_planes_before_relaxing": "Ta, B at 0.3 Å, Ta at 0.6 Å, Ta at 1.9 Å", "on_the_relaxed_bare_face": "each element's outermost atom lies at a depth of 0.0 Å for Ta and 0.5 Å for B", "note": "The lattice lengths are the unstrained crystal's, and the bare levels the strained film's.", "bare_work_function_eV": 3.67}, "fit": "3 cells of Ta₂B(101) on 2 of ScVO₄(101), with [010] along [1-1-1], in 61.8 Å² and 159 atoms; the film is strained by −0.3% and −5.0% in the plane and +1.6% along its normal", "values": {"electron_barrier_eV": 0.38, "hole_barrier_eV": 3.76, "work_of_separation_J_per_m2": 2.46, "shortest_distance_across_A": 2.0, "interface_dipole_eV": 0.03}, "standard_errors": {"electron_barrier_eV": 0.2, "hole_barrier_eV": 0.2, "interface_dipole_eV": 0.2}, "definitions": {"electron_barrier_eV": "The substrate's conduction edge less the Fermi level.", "hole_barrier_eV": "The Fermi level less the substrate's valence edge.", "work_of_separation_J_per_m2": "The energy to part the interface into two relaxed slabs, with the film still strained.", "shortest_distance_across_A": "The shortest distance between an atom of the substrate and one of the film.", "interface_dipole_eV": "How far joining raises the film's levels against the substrate's, from where a common vacuum level puts them.", "standard_errors": "Rough allowances for tied endings, a field in a slab, charge in r²SCAN's bands or a semimetal's gap on the k-mesh. They aren't statistical, and leave out the method's own error."}, "search": ["the learned potential PET-MAD, with D3's dispersion, relaxed 32 placings, and has a work of separation of 2.73 J/m² for this one", "ScVO₄ ends, before relaxing and in one cell of its face, in Sc, O₃ at 0.4 Å, VO at 1.1 Å, VO at 2.3 Å", "Ta₂B ends, before relaxing and in one cell of its face, in Ta, B at 0.3 Å, Ta at 0.6 Å, Ta at 1.9 Å"], "other_endings": [], "bonding": "shortest distance across 2.00 Å (Ta–O, the film's atom first); contacts within 1.17 times their covalent radii and 0.7 Å of both atoms' shortest: Ta–O 12.9 per nm² at 2.00–2.34 Å, B–Sc 1.6 per nm² at 2.71 Å, Ta–V 1.6 per nm² at 2.74 Å, Ta–Sc 3.2 per nm² at 2.79–3.55 Å", "structure": {"cell_A": [[5.684, 0.0, 0.0], [-2.392, 10.88, 0.0], [0.0, 0.0, 43.2]], "symbols": "Sc O O O O V V O O O O Sc Sc O O O O V V O O O O Sc Sc O O O O V V O O O O Sc Sc O O O O V V O O O O Sc Sc O O O O V V O O O O Sc Sc O O O O V V O O O O Sc Sc O O O O V V O O O O Sc Sc O O O O V V O O O O Sc Ta B Ta Ta B Ta Ta B Ta Ta B Ta Ta B Ta Ta B Ta Ta B Ta Ta B Ta Ta B Ta Ta B Ta Ta B Ta Ta B Ta Ta B Ta Ta B Ta Ta B Ta Ta B Ta Ta B Ta Ta B Ta Ta B Ta Ta B Ta Ta B Ta", "substrate_atoms": 96, "positions_from_the_learned_potential_A": [[1.3, 0.97, 6.79], [-0.12, 2.42, 6.54], [3.92, 4.63, 6.55], [1.24, 5.14, 7.06], [2.87, 2.13, 7.24], [4.25, 3.16, 7.31], [1.34, 5.21, 8.7], [1.1, 0.82, 8.79], [4.39, 3.26, 9.04], [3.98, 0.38, 9.46], [1.52, 3.7, 9.46], [2.61, 1.94, 9.77], [-0.32, 3.98, 10.87], [2.27, 0.04, 11.24], [0.7, 2.16, 11.24], [3.55, 2.64, 11.47], [1.18, 5.09, 11.96], [0.9, 0.67, 12.02], [3.74, 2.78, 13.16], [-0.57, 3.79, 13.23], [1.09, 0.81, 13.71], [2.37, 3.39, 13.97], [3.93, 1.29, 13.97], [0.9, 4.89, 14.29], [2.1, 1.56, 15.43], [0.62, 3.05, 15.75], [-0.94, 5.15, 15.75], [0.26, 0.19, 16.01], [3.57, 2.65, 16.5], [-0.75, 3.67, 16.56], [0.45, 0.33, 17.7], [1.82, 1.35, 17.77], [-0.6, 3.77, 18.29], [4.72, 0.9, 18.5], [2.27, 4.29, 18.54], [3.29, 2.42, 18.71], [0.57, 4.58, 19.81], [2.9, 0.42, 20.47], [1.3, 2.55, 20.11], [3.84, 3.02, 20.63], [0.08, 0.2, 21.02], [1.53, 1.18, 21.05], [4.36, 3.37, 22.16], [0.22, 4.13, 21.86], [1.46, 1.58, 22.81], [3.41, 4.58, 23.04], [4.3, 1.99, 23.26], [5.31, 0.17, 23.04], [2.95, 6.41, 6.79], [1.53, 7.86, 6.54], [-0.12, 10.07, 6.55], [2.88, 10.58, 7.06], [-1.17, 7.57, 7.24], [0.21, 8.6, 7.31], [2.98, 10.65, 8.7], [2.74, 6.26, 8.79], [0.35, 8.7, 9.04], [-0.06, 5.82, 9.46], [3.16, 9.14, 9.46], [-1.43, 7.38, 9.77], [1.33, 9.42, 10.87], [3.92, 5.48, 11.24], [2.35, 7.6, 11.24], [-0.49, 8.08, 11.47], [2.82, 10.53, 11.96], [2.55, 6.11, 12.02], [-0.3, 8.22, 13.16], [1.07, 9.23, 13.23], [2.74, 6.25, 13.71], [-1.66, 8.83, 13.97], [-0.1, 6.73, 13.97], [2.55, 10.33, 14.29], [3.74, 7.0, 15.43], [2.27, 8.49, 15.75], [0.71, 10.59, 15.75], [1.9, 5.63, 16.01], [-0.47, 8.09, 16.5], [0.9, 9.11, 16.56], [2.1, 5.77, 17.7], [3.46, 6.79, 17.77], [1.03, 9.18, 18.31], [0.74, 6.38, 18.53], [-1.76, 9.72, 18.51], [-0.71, 7.92, 18.87], [1.99, 9.86, 19.96], [-1.06, 5.97, 20.18], [3.26, 8.18, 20.45], [0.34, 8.5, 20.82], [2.02, 5.81, 21.08], [3.52, 6.69, 21.21], [0.06, 8.42, 22.56], [1.6, 9.62, 22.79], [-1.23, 6.88, 22.76], [-1.18, 9.58, 23.2], [1.26, 7.19, 23.54], [1.48, 5.16, 22.96], [4.31, 0.83, 36.66], [0.51, 2.37, 36.19], [1.44, 0.15, 36.16], [2.49, 2.3, 34.84], [0.56, 3.63, 34.67], [5.17, 1.56, 34.2], [1.43, 0.23, 32.97], [3.66, 9.01, 32.53], [1.49, 3.14, 32.36], [5.25, 1.71, 31.08], [-1.97, 10.41, 30.77], [2.38, 0.99, 30.47], [1.49, 3.19, 29.15], [0.47, 0.94, 29.0], [-1.01, 9.73, 28.55], [2.32, 1.14, 27.35], [0.56, 2.7, 26.75], [5.28, 0.39, 26.63], [-0.98, 9.76, 25.22], [0.57, 4.0, 25.31], [1.58, 1.87, 24.75], [-1.08, 8.08, 36.66], [0.81, 9.62, 36.19], [1.74, 7.41, 36.16], [2.79, 9.55, 34.84], [3.25, 0.0, 34.67], [-0.21, 8.81, 34.2], [1.73, 7.49, 32.97], [0.67, 5.39, 32.53], [1.79, 10.39, 32.36], [-0.13, 8.96, 31.08], [0.72, 6.78, 30.77], [2.68, 8.24, 30.47], [1.79, 10.45, 29.16], [0.76, 8.17, 29.06], [1.67, 6.07, 28.56], [2.6, 8.41, 27.42], [0.87, 9.94, 26.78], [-0.17, 7.68, 26.8], [1.6, 6.29, 25.49], [3.27, 0.25, 25.43], [1.72, 8.96, 24.74], [1.61, 4.45, 36.66], [3.5, 5.99, 36.19], [4.43, 3.78, 36.16], [-0.2, 5.93, 34.84], [3.55, 7.26, 34.67], [2.48, 5.18, 34.2], [4.42, 3.86, 32.97], [3.36, 1.76, 32.53], [-1.2, 6.77, 32.36], [2.56, 5.33, 31.08], [3.41, 3.16, 30.77], [-0.31, 4.61, 30.47], [-1.21, 6.8, 29.2], [3.46, 4.55, 29.01], [4.38, 2.46, 28.51], [-0.4, 4.77, 27.31], [3.53, 6.32, 26.85], [2.56, 4.02, 26.66], [4.42, 2.54, 25.27], [3.54, 7.57, 25.54], [4.3, 5.59, 24.68]], "relaxed_positions_A": [[1.3, 0.97, 6.79], [-0.12, 2.42, 6.54], [3.92, 4.63, 6.55], [1.24, 5.14, 7.06], [2.87, 2.13, 7.24], [4.25, 3.16, 7.31], [1.34, 5.21, 8.7], [1.1, 0.82, 8.79], [4.39, 3.26, 9.04], [3.98, 0.38, 9.46], [1.52, 3.7, 9.46], [2.61, 1.94, 9.77], [-0.32, 3.98, 10.87], [2.27, 0.04, 11.24], [0.7, 2.16, 11.24], [3.55, 2.64, 11.47], [1.18, 5.09, 11.96], [0.9, 0.67, 12.02], [3.74, 2.78, 13.16], [-0.57, 3.79, 13.23], [1.09, 0.81, 13.71], [2.37, 3.39, 13.97], [3.93, 1.29, 13.97], [0.9, 4.89, 14.29], [2.1, 1.56, 15.43], [0.62, 3.05, 15.75], [-0.94, 5.15, 15.75], [0.26, 0.19, 16.01], [3.57, 2.65, 16.5], [-0.75, 3.67, 16.56], [0.45, 0.33, 17.7], [1.82, 1.35, 17.77], [-0.6, 3.8, 18.27], [4.74, 0.96, 18.45], [2.28, 4.29, 18.51], [3.27, 2.39, 18.74], [0.57, 4.59, 19.81], [2.89, 0.49, 20.39], [1.27, 2.57, 20.06], [3.82, 3.06, 20.63], [0.05, 0.22, 20.98], [1.49, 1.2, 21.01], [4.33, 3.46, 22.15], [0.22, 4.12, 21.83], [1.42, 1.61, 22.75], [3.38, 4.7, 22.97], [4.25, 2.09, 23.25], [5.32, 0.26, 23.04], [2.95, 6.41, 6.79], [1.53, 7.86, 6.54], [-0.12, 10.07, 6.55], [2.88, 10.58, 7.06], [-1.17, 7.57, 7.24], [0.21, 8.6, 7.31], [2.98, 10.65, 8.7], [2.74, 6.26, 8.79], [0.35, 8.7, 9.04], [-0.06, 5.82, 9.46], [3.16, 9.14, 9.46], [-1.43, 7.38, 9.77], [1.33, 9.42, 10.87], [3.92, 5.48, 11.24], [2.35, 7.6, 11.24], [-0.49, 8.08, 11.47], [2.82, 10.53, 11.96], [2.55, 6.11, 12.02], [-0.3, 8.22, 13.16], [1.07, 9.23, 13.23], [2.74, 6.25, 13.71], [-1.66, 8.83, 13.97], [-0.1, 6.73, 13.97], [2.55, 10.33, 14.29], [3.74, 7.0, 15.43], [2.27, 8.49, 15.75], [0.71, 10.59, 15.75], [1.9, 5.63, 16.01], [-0.47, 8.09, 16.5], [0.9, 9.11, 16.56], [2.1, 5.77, 17.7], [3.46, 6.79, 17.77], [1.07, 9.2, 18.29], [0.74, 6.39, 18.51], [-1.73, 9.72, 18.5], [-0.71, 7.94, 18.95], [1.91, 9.78, 20.09], [-1.04, 5.98, 20.18], [3.28, 8.17, 20.46], [0.36, 8.53, 20.77], [2.0, 5.82, 21.04], [3.53, 6.67, 21.23], [0.05, 8.45, 22.6], [1.62, 9.68, 22.68], [-1.13, 6.89, 22.74], [-1.18, 9.62, 23.16], [1.36, 7.24, 23.51], [1.42, 5.24, 22.94], [4.32, 0.91, 36.62], [0.52, 2.45, 36.15], [1.45, 0.24, 36.12], [2.51, 2.39, 34.8], [0.57, 3.72, 34.63], [5.19, 1.64, 34.16], [1.44, 0.32, 32.94], [3.67, 9.1, 32.49], [1.5, 3.23, 32.32], [5.27, 1.8, 31.04], [-1.96, 10.5, 30.73], [2.39, 1.07, 30.43], [1.51, 3.28, 29.12], [0.49, 1.08, 28.88], [-1.01, 9.83, 28.52], [2.37, 1.21, 27.3], [0.56, 2.75, 26.79], [5.28, 0.45, 26.58], [-0.95, 9.86, 25.19], [0.57, 4.12, 25.25], [1.59, 1.95, 24.72], [-1.06, 8.17, 36.62], [0.82, 9.71, 36.15], [1.75, 7.49, 36.12], [2.81, 9.64, 34.8], [3.26, 0.09, 34.63], [-0.2, 8.9, 34.16], [1.74, 7.57, 32.94], [0.68, 5.48, 32.49], [1.81, 10.48, 32.32], [-0.12, 9.05, 31.04], [0.73, 6.87, 30.73], [2.69, 8.33, 30.43], [1.82, 10.54, 29.13], [0.78, 8.31, 28.96], [1.67, 6.18, 28.54], [2.64, 8.48, 27.35], [0.88, 10.01, 26.77], [-0.17, 7.76, 26.74], [1.62, 6.39, 25.46], [3.31, 0.33, 25.37], [1.74, 9.06, 24.67], [1.63, 4.54, 36.62], [3.52, 6.08, 36.15], [4.44, 3.87, 36.12], [-0.18, 6.01, 34.8], [3.56, 7.35, 34.63], [2.49, 5.27, 34.16], [4.44, 3.95, 32.94], [3.37, 1.85, 32.49], [-1.19, 6.85, 32.32], [2.57, 5.42, 31.04], [3.42, 3.24, 30.73], [-0.3, 4.7, 30.43], [-1.18, 6.89, 29.17], [3.47, 4.69, 28.9], [4.38, 2.57, 28.49], [-0.35, 4.84, 27.28], [3.54, 6.37, 26.86], [2.54, 4.09, 26.62], [4.43, 2.63, 25.26], [3.59, 7.63, 25.49], [4.31, 5.61, 24.68]], "largest_force_eV_per_A": 0.072}, "notes_on_the_results": {"warnings": ["The Fermi level has reached r²SCAN's own conduction band, whose carriers hold it back, so the barriers are less sure. The edges are read just behind the relaxed atoms."]}, "run_times": ["structure search with the learned potential PET-MAD and D3 (159 atoms): 367 s on 16 vCPUs (AMD EPYC).", "r²SCAN+rVV10 potentials and edges of a bulk crystal in our DFT code (12 atoms): 7 s on 16 vCPUs (AMD EPYC).", "HSE06 band edges of a bulk crystal in our DFT code (12 atoms): 10 s on 16 vCPUs (AMD EPYC).", "r²SCAN+rVV10 relaxation of a slab in our DFT code, 3 runs (63 to 159 atoms): 105 to 2,132 s each on 16 vCPUs (Intel Xeon).", "r²SCAN+rVV10 single point of a slab in our DFT code (159 atoms): 157 s on 60 vCPUs (AMD EPYC).", "r²SCAN+rVV10 single point of a slab in our DFT code, 2 runs (63 to 96 atoms): 97 to 116 s each on 16 vCPUs (Intel Xeon)."]}